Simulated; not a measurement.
{"formula": "In4SiS4", "space_group": "Cc", "property": "spontaneous polarisation and its reversal", "method": {"name": "r²SCAN+rVV10, with a search for a non-polar structure from which the Berry phase could be followed, at 0 K", "program": "The DFT code, with our own scripts for that search", "known_error": "The error of these figures isn't known, since our tests against measurement counted no such run."}, "notes": ["Of six far references that were found, DFT was given only the one that a learned potential, PET-OMat, chose after relaxing each itself. No value here is the potential's.", "References were sought only in the crystal's primitive cell. An antipolar order that needs a larger cell wasn't tried, and could lie far lower, even below the crystal.", "The search can miss a real ferroelectric, as in our tests it did NaNO₂, which reverses by turning its groups."], "caution": "Some of these results are doubtful; see the notes after them.", "structure": {"cell": {"a": 13.619, "b": 10.829, "c": 6.843, "beta": 115.15}, "sites": [["In", "4a", 0, 0.1101, 0], ["In", "4a", 0.1755, 0.3877, 0.2787], ["In", "4a", 0.0449, 0.3902, 0.5886], ["In", "4a", 0.2329, 0.1072, 0.4587], ["Si", "4a", 0.3114, 0.2576, 0.9741], ["S", "4a", 0.1522, 0.19, 0.7898], ["S", "4a", 0.3097, 0.4426, 0.0816], ["S", "4a", 0.4018, 0.2462, 0.7841], ["S", "4a", 0.3974, 0.1483, 0.2538]], "relaxed_in": "r²SCAN+rVV10", "starting_structure": "a guess, made by putting other elements into another crystal's structure, and relaxing or resizing it with learned potentials"}, "values": {"spontaneous_polarisation_μC_per_cm2": null, "switching_barrier_upper_bound_meV_per_atom": null, "polar_well_depth_upper_bound_meV_per_atom": null, "ideal_switching_field_upper_bound_MV_per_cm": null}, "ground_state": {"method": "r²SCAN+rVV10", "program": "dft", "energy_above_hull_meV_per_atom": 93, "magnetic_order": "none"}, "notes_on_the_results": {"notes": ["This run failed a check, so its figures are only in these notes, as calculated, and aren't given as values. The non-polar structure that was found is so distant that, without a firm path to it, it says little of the polar well.", "No polarisation or barrier is given. The reference is a non-polar structure halfway to the reversed crystal, but it has no gap, or one under 0.15 eV, in r²SCAN+rVV10 (whose gaps are usually too narrow). Each atom is taken straight to a nearby place of its kind in the reversed copy, so routes on which a group turns far, and most on which layers slide, aren't tried.", "Relaxed with its symmetry held, the reference has space group C2/c, and came out 132 meV per atom above the crystal.", "With its own axes and origin, it has a = 15.197 Å, b = 9.91 Å, c = 6.689 Å and beta = 115.91°, with In at 8f (0.1432, 0.4855, 0.1323), In at 8f (0.148, 0.1608, 0.454), Si at 4e (0, 0.85, 0.25), S at 4a (0, 0, 0), S at 4e (0, 0.3835, 0.25) and S at 8f (0.1336, 0.2423, 0.8655).", "The search found only far references, which take a large shear, or a shift of over 1.2 Å for some atom or 0.56 Å as a root mean square. A real crystal may well not switch by so long a route.", "The remaining notes are on the crystal's structure and ground state.", "The crystal's relaxation moved far from the starting structure.", "At its size, the gap in r²SCAN+rVV10 is typically 20 to 40% too narrow, by our tests, and can be under half the real one."]}, "run_times": {"this_property": ["The learned potential PET-OMat, screening of polarisation-switching paths (18 atoms, 6 paths): 63 s on 4 vCPUs (AMD EPYC).", "r²SCAN+rVV10 relaxation, 3 runs (18 atoms): from 31 s (24 k-points, 18 steps) to 59 s (96 k-points, 9 steps) on 16 vCPUs (Intel Xeon), summing to 2.2 min.", "Together these used 40 vCPU-minutes."]}}